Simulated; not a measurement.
{"series": "Ni at the grain boundaries of Al (fcc)", "what_changes": "the boundary", "about": "These values are gathered from the members' own records, and the series may have further members that aren't given here. A pair of members is compared in the methods that have both. The methods disagree on it if two put it in opposite orders, each by more than any stated margin, and it's otherwise too close to tell if one is within that margin. Signs are counted likewise. A percentage is null where the mean size is within the margin. Agreement between methods doesn't show that they're right.", "quantities": [{"quantity": "segregation energy, in eV: the guest's lowest form at the boundary less its lowest in the bulk, so negative where it's bound", "methods_and_checks": ["r²SCAN relaxations, from a learned potential's search, with the other methods as single points on those structures, scaled to their own lattices. They're at 0 K, with one guest in a small periodic cell. In our tests on 14 cases in metals, twice the area moved the lowest segregation energy by 0.04 eV on average (6% of the mean size, and at most 0.20 eV), and the change in the work of separation by 0.05 eV on average (5% of the mean size, and at most 0.39 eV). Harder searches on other potentials found a form over 0.05 eV lower, in the bulk or at the boundary, in none of 40 random cases, and on the faces in 1 of 40. This sort missed its lab check, of segregation energies in metals. Differences between guests' enthalpies in one metal were off by 0.43 eV, or 139% of their measured size. The median of three of our higher-energy boundaries stood for a polycrystal. Ours is the lowest site's energy at 0 K, while a measurement is made hot, and averages over many sites."], "members": [{"member": "Σ3 (111)[1-10] symmetric tilt boundary", "note": "In our tests transition metals in aluminium still felt their images in cells of this size, so the values may be off by about 0.1 eV, which can be all of a weak binding.", "r²SCAN": 0.0, "PBEsol": -0.01, "RPBE": 0.0}, {"member": "Σ3 (112)[1-10] symmetric tilt boundary", "note": "In our tests transition metals in aluminium still felt their images in cells of this size, so the values may be off by about 0.1 eV, which can be all of a weak binding.", "r²SCAN": -0.65, "PBEsol": -0.67, "RPBE": -0.56}, {"member": "Σ5 (310)[001] symmetric tilt boundary", "note": "In our tests transition metals in aluminium still felt their images in cells of this size, so the values may be off by about 0.1 eV, which can be all of a weak binding.", "r²SCAN": -0.93, "PBEsol": -0.97, "RPBE": -0.81}, {"member": "Σ5 (210)[001] symmetric tilt boundary", "note": "In our tests transition metals in aluminium still felt their images in cells of this size, so the values may be off by about 0.1 eV, which can be all of a weak binding.", "r²SCAN": -0.99, "PBEsol": -1.0, "RPBE": -0.85}], "agreement": {"margin": 0.05, "all methods": {"on_each_member's_sign": {"agree": 3, "disagree": 0, "too_close_to_tell": 1}, "on_each_pair's_order": {"agree": 5, "disagree": 0, "too_close_to_tell": 1}}, "PBEsol against r²SCAN": {"on_each_member's_sign": {"agree": 3, "disagree": 0, "too_close_to_tell": 1}, "on_each_pair's_order": {"agree": 5, "disagree": 0, "too_close_to_tell": 1}, "mean_difference": -0.02, "mean_absolute_difference_as_percent_of_the_mean_size": 3.1, "mean_absolute_difference_in_changes_between_members_as_percent_of_their_mean_size": 3.1}, "RPBE against r²SCAN": {"on_each_member's_sign": {"agree": 3, "disagree": 0, "too_close_to_tell": 1}, "on_each_pair's_order": {"agree": 5, "disagree": 0, "too_close_to_tell": 1}, "mean_difference": 0.0875, "mean_absolute_difference_as_percent_of_the_mean_size": 13.6, "mean_absolute_difference_in_changes_between_members_as_percent_of_their_mean_size": 13.8}}}, {"quantity": "change in the ideal work of separation, in eV for each guest, when the boundary is parted into two free faces, with the guest in its lowest form on or just under either face", "methods_and_checks": ["r²SCAN relaxations, from a learned potential's search, with the other methods as single points on those structures, scaled to their own lattices. They're at 0 K, with one guest in a small periodic cell. In our tests on 14 cases in metals, twice the area moved the lowest segregation energy by 0.04 eV on average (6% of the mean size, and at most 0.20 eV), and the change in the work of separation by 0.05 eV on average (5% of the mean size, and at most 0.39 eV). Harder searches on other potentials found a form over 0.05 eV lower, in the bulk or at the boundary, in none of 40 random cases, and on the faces in 1 of 40. This sort passed its lab check, of the sign of a guest's effect on cohesion in metals. Most of those measurements are loose, and the size of the change is unchecked."], "members": [{"member": "Σ3 (111)[1-10] symmetric tilt boundary", "note": "In our tests transition metals in aluminium still felt their images in cells of this size, so the values may be off by about 0.1 eV, which can be all of a weak binding.", "r²SCAN": 0.06, "PBEsol": 0.04, "RPBE": 0.02}, {"member": "Σ3 (112)[1-10] symmetric tilt boundary", "note": "In our tests transition metals in aluminium still felt their images in cells of this size, so the values may be off by about 0.1 eV, which can be all of a weak binding.", "r²SCAN": 0.63, "PBEsol": 0.6, "RPBE": 0.5}, {"member": "Σ5 (310)[001] symmetric tilt boundary", "note": "In our tests transition metals in aluminium still felt their images in cells of this size, so the values may be off by about 0.1 eV, which can be all of a weak binding.", "r²SCAN": 0.77, "PBEsol": 0.74, "RPBE": 0.66}, {"member": "Σ5 (210)[001] symmetric tilt boundary", "note": "In our tests transition metals in aluminium still felt their images in cells of this size, so the values may be off by about 0.1 eV, which can be all of a weak binding.", "r²SCAN": 0.91, "PBEsol": 0.89, "RPBE": 0.74}], "agreement": {"margin": 0.05, "all methods": {"on_each_member's_sign": {"agree": 3, "disagree": 0, "too_close_to_tell": 1}, "on_each_pair's_order": {"agree": 6, "disagree": 0}}, "PBEsol against r²SCAN": {"on_each_member's_sign": {"agree": 3, "disagree": 0, "too_close_to_tell": 1}, "on_each_pair's_order": {"agree": 6, "disagree": 0}, "mean_difference": -0.025, "mean_absolute_difference_as_percent_of_the_mean_size": 4.2, "mean_absolute_difference_in_changes_between_members_as_percent_of_their_mean_size": 1.5}, "RPBE against r²SCAN": {"on_each_member's_sign": {"agree": 3, "disagree": 0, "too_close_to_tell": 1}, "on_each_pair's_order": {"agree": 6, "disagree": 0}, "mean_difference": -0.113, "mean_absolute_difference_as_percent_of_the_mean_size": 19.0, "mean_absolute_difference_in_changes_between_members_as_percent_of_their_mean_size": 15.2}}}]}